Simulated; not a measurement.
{"series": "Core-level shifts of Y in hafnon, HfSiO₄", "what_changes": "its site, its partner and the charge", "about": "These values are gathered from the members' own records, and the series may have further members that aren't given here. A pair of members is compared in the methods that have both. The methods disagree on it if two put it in opposite orders, each by more than any stated margin, and it's otherwise too close to tell if one is within that margin. Signs are counted likewise. A percentage is null where the mean size is within the margin. Agreement between methods doesn't show that they're right.", "quantities": [{"quantity": "its Y 3d shift, against the line of Y_Hf(-1) in the same crystal, in eV", "methods_and_checks": ["Each is a ΔSCF shift in VASP, with a whole core hole, on r²SCAN's structure in a cell of 180 sites, and is positive for a higher binding energy. A small v is a vacancy. This method missed its lab check: r²SCAN's shifts of hosts' atoms were a mean 56% off those measured for the same bonds at surfaces, at interfaces and in films, mostly too large at charged defects and too small at neutral ones, and its shifts of guests were 89% off. That of Si–H in silicon had the wrong sign, and no metal's line was checked."], "members": [{"member": "B_Si–Y_Hf(0)", "note": "The Y has 8 O at 2.18 to 2.64 Å.", "r²SCAN": 0.79, "HSE06": 0.81, "PBEsol": 0.76}, {"member": "F_O–Y_Hf(0)", "note": "The Y has 7 O at 2.15 to 2.39 Å and 1 F at 2.32 Å.", "r²SCAN": 0.63, "HSE06": 0.64, "PBEsol": 0.61}, {"member": "P_Si–Y_Hf(-2)", "note": "The Y has 8 O at 2.22 to 2.39 Å.", "r²SCAN": -0.04, "HSE06": -0.03, "PBEsol": -0.05}, {"member": "P_Si–Y_Hf(0)", "note": "The Y has 8 O at 2.22 to 2.43 Å.", "r²SCAN": 0.48, "HSE06": 0.49, "PBEsol": 0.47}, {"member": "Si_Hf–Y_Hf(-1)", "note": "The Y has 8 O at 2.17 to 2.49 Å.", "r²SCAN": 0.13, "HSE06": 0.14, "PBEsol": 0.12}, {"member": "Ti_Hf–Y_Hf(-1)", "note": "The Y has 8 O at 2.22 to 2.41 Å.", "r²SCAN": 0.04, "HSE06": 0.05, "PBEsol": 0.04}, {"member": "Y_Hf–H_i(0)", "note": "The Y has 8 O at 2.15 to 2.40 Å and 1 H at 2.53 Å.", "r²SCAN": 0.52, "HSE06": 0.53, "PBEsol": 0.49}, {"member": "Y_Hf–v_O(+1)", "note": "The Y has 7 O at 2.15 to 2.37 Å.", "r²SCAN": 1.04, "HSE06": 1.06, "PBEsol": 1.01}, {"member": "Y_Hf–v_O(-1)", "note": "The Y has 7 O at 2.22 to 2.40 Å.", "r²SCAN": 0.12, "HSE06": 0.13, "PBEsol": 0.11}], "agreement": {"margin": 0.1, "all methods": {"on_each_member's_sign": {"agree": 7, "disagree": 0, "too_close_to_tell": 2}, "on_each_pair's_order": {"agree": 31, "disagree": 0, "too_close_to_tell": 5}}, "HSE06 against r²SCAN": {"on_each_member's_sign": {"agree": 7, "disagree": 0, "too_close_to_tell": 2}, "on_each_pair's_order": {"agree": 31, "disagree": 0, "too_close_to_tell": 5}, "mean_difference": 0.0122, "mean_absolute_difference_as_percent_of_the_mean_size": 2.9, "mean_absolute_difference_in_changes_between_members_as_percent_of_their_mean_size": 0.9}, "PBEsol against r²SCAN": {"on_each_member's_sign": {"agree": 7, "disagree": 0, "too_close_to_tell": 2}, "on_each_pair's_order": {"agree": 31, "disagree": 0, "too_close_to_tell": 5}, "mean_difference": -0.0167, "mean_absolute_difference_as_percent_of_the_mean_size": 4.0, "mean_absolute_difference_in_changes_between_members_as_percent_of_their_mean_size": 2.9}}}]}